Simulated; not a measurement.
{"subject": "Segregation of F to the Σ3 (111)[1-10] symmetric tilt boundary of Ir (fcc)", "series": ["Guests at the Σ3 (111)[1-10] symmetric tilt boundary of Ir (fcc), in which the guest changes", "F at the grain boundaries of Ir (fcc), in which the boundary changes", "F at the Σ3 (111)[1-10] symmetric tilt boundary of fcc metals, in which the host changes"], "method": "Plane-wave PAW r²SCAN, at a cutoff of 570 eV, with no spin–orbit coupling, zero-point energy or entropy. The periodic cell has 144 sites and one guest for every 0.77 nm² of the boundary, 9.4 Å from its images. Its size is fixed, and its second boundary, whose atoms are held, is 13.3 Å away. The learned potential PET-MAD proposed forms at the boundary from 33 starts. r²SCAN relaxed 3 of those forms, mostly the likeliest to be lowest. The perfect crystal, in a cell of 108 sites, was searched likewise. The starts had the guest both on sites and in holes, and an atom that it replaces goes to the perfect crystal. A guest beside a vacancy wasn't tried, and a large one may lie lower there. Relaxations ran to 0.015 eV/Å, looser than the program's default, on 6 k-points with a Gaussian smearing of 0.25 eV. Each energy is a single point on 30 k-points, at a smearing of 0.15 eV, with a search for lower electronic states, extrapolated to no smearing. In those the program solves a few k-points and interpolates to the rest, which isn't its default, and the search's trials take a coarser mesh. The other cells' meshes are about as dense. The other methods are such single points on r²SCAN's lowest structures, scaled to their own volume of Ir: PBEsol (510 eV, lengths × 0.9959) and RPBE (510 eV, lengths × 1.011). Neighbours are an element's atoms up to 1.25 times as far as its nearest. A segregation energy is a form's energy less that of the guest's lowest form in the perfect crystal, so a negative one means that the boundary binds it. Whether the guest would dissolve or precipitate isn't tested.", "known_errors": "In our tests on 14 cases in metals, twice the area moved the lowest segregation energy by 0.04 eV on average (6% of the mean size, and at most 0.20 eV), and the change in the work of separation by 0.05 eV on average (5% of the mean size, and at most 0.39 eV). Harder searches on other potentials found a form over 0.05 eV lower, in the bulk or at the boundary, in none of 40 random cases, and on the faces in 1 of 40.", "lab_check": "This sort missed its lab check, of segregation energies in metals. Differences between guests' enthalpies in one metal were off by 0.43 eV, or 139% of their measured size. The median of three of our higher-energy boundaries stood for a polycrystal. Ours is the lowest site's energy at 0 K, while a measurement is made hot, and averages over many sites.", "clean_boundary": {"method": "r²SCAN", "crystal": "fcc", "sigma": 3, "disorientation_deg": 60.0, "excess_volume_A": 0.0, "work_of_separation_J_m2": 4.87, "roomiest_hole_radius_A": 1.93, "roomiest_hole_radius_in_the_bulk_A": 1.92, "repeat_in_coincidence_cells": 1, "found_by": "A search of 3,887 trials on interatomic potentials, ranked by the learned PET-MAD, varied the grains' slide, the boundary's number of atoms and its repeat, at the crystal's composition. r²SCAN relaxed the lowest candidates, and this is the lowest of those that ended soundly, or the simplest that ties with it."}, "in_the_perfect_crystal": [{"form": "in place of Ir", "r²SCAN": {"site_without_the_guest": {"neighbours": "12 Ir at a mean 2.72 Å", "Voronoi_volume_A3": 14.2}, "guest_off_that_site_A": 0.55, "guest_to_neighbours_A": {"Ir": [2.35, 2.35, 2.35, 2.79, 2.79, 2.79, 2.79, 2.79, 2.79]}, "guest_Voronoi_volume_A3": 14.2, "largest_move_of_the_host_A": 0.06, "guest_Bader_charge_e": -0.66}}], "at_the_boundary": [{"form": "in place of Ir, on the plane", "such_places_per_nm2": 15.62, "r²SCAN": {"site_without_the_guest": {"neighbours": "12 Ir at a mean 2.73 Å", "Voronoi_volume_A3": 14.3}, "guest_off_that_site_A": 0.46, "guest_to_neighbours_A": {"Ir": [2.4, 2.4, 2.4, 2.77, 2.77, 2.77, 2.77, 2.78, 2.78]}, "guest_Voronoi_volume_A3": 14.3, "largest_move_of_the_host_A": 0.04, "guest_Bader_charge_e": -0.67, "segregation_energy_eV": -0.3}}, {"form": "in place of Ir, 2.2 Å from the plane", "such_places_per_nm2": 31.24, "r²SCAN": {"site_without_the_guest": {"neighbours": "12 Ir at a mean 2.72 Å", "Voronoi_volume_A3": 14.2}, "guest_off_that_site_A": 0.52, "guest_to_neighbours_A": {"Ir": [2.36, 2.36, 2.37, 2.77, 2.77, 2.77, 2.77, 2.77, 2.77]}, "guest_Voronoi_volume_A3": 14.1, "largest_move_of_the_host_A": 0.06, "guest_Bader_charge_e": -0.66, "segregation_energy_eV": -0.18}}], "lowest_form": {"segregation_energy_eV": {"r²SCAN": -0.3, "PBEsol": -0.3, "RPBE": -0.27}, "agreement": "The methods agree on the sign. In r²SCAN, PBEsol and RPBE the boundary binds the guest. They span 0.03 eV, or 10% of the largest."}, "cohesion": {"method": "The cell is parted at the weakest cut that was found for the clean boundary (others may be as weak) by 13 Å of vacuum, with a dipole correction, and relaxed. The change in the work of separation is the guest's energy on the faces less that in its lowest form at the boundary (Rice and Wang's measure), so a positive one strengthens it and a negative one embrittles it. This is ideal brittle parting, with no plasticity, and it matters only as far as the guest gathers there. r²SCAN relaxed 4 of the potential's forms on the faces.", "lab_check": "This sort passed its lab check, of the sign of a guest's effect on cohesion in metals. Most of those measurements are loose, and the size of the change is unchecked.", "with_the_guest_in_its_lowest_form_on_or_just_under_either_face": {"form": "added, 2.0 Å beyond the outermost plane of a face", "r²SCAN": {"guest_to_neighbours_A": {"Ir": [1.94]}, "largest_move_of_the_host_A": 0.06, "guest_Bader_charge_e": -0.59, "change_in_work_function_eV": 0.46, "segregation_energy_eV": -4.34}, "change_in_work_of_separation_eV_per_guest": {"r²SCAN": -4.04, "PBEsol": -4.19, "RPBE": -4.06}, "at_this_coverage": {"r²SCAN": {"J_m2": -0.84, "percent_of_the_clean_work": -17.3}}, "agreement": "The methods agree on the sign. In r²SCAN, PBEsol and RPBE it lowers the work of separation of the boundary. They span 0.15 eV, or 4% of the largest."}, "with_the_guest_left_where_that_cut_finds_it": {"form": "1.9 Å beyond the outermost plane of a face, with one Ir site left empty 3.0 Å away", "r²SCAN": {"site_without_the_guest": {"neighbours": "9 Ir at a mean 2.70 Å"}, "guest_off_that_site_A": 3.0, "guest_to_neighbours_A": {"Ir": [1.93]}, "largest_move_of_the_host_A": 0.07, "guest_Bader_charge_e": -0.59, "change_in_work_function_eV": 0.36, "segregation_energy_eV": -2.85}, "change_in_work_of_separation_eV_per_guest": {"r²SCAN": -2.55, "PBEsol": -2.55, "RPBE": -2.72}, "at_this_coverage": {"r²SCAN": {"J_m2": -0.53, "percent_of_the_clean_work": -10.9}}, "agreement": "The methods agree on the sign. In r²SCAN, PBEsol and RPBE it lowers the work of this parting, which isn't the easiest. They span 0.17 eV, or 6% of the largest."}}, "structure": {"about": "The lowest form at the boundary, relaxed in r²SCAN, in Å, from the guest outwards. The boundary is normal to z.", "cell": [[8.156, -4.709, 0.0], [8.156, 4.709, 0.0], [0.0, 0.0, 26.646]], "atoms": "F 0.00 0.00 0.00; Ir 0.00 -1.60 -1.79; Ir 1.39 0.81 -1.79; Ir -1.39 0.81 -1.78; Ir 1.37 -2.36 0.47; Ir 2.73 0.00 0.47; Ir -2.73 0.00 0.47; Ir -1.37 -2.37 0.47; Ir -1.37 2.37 0.47; Ir 1.37 2.37 0.47; Ir 0.00 -1.55 2.66; Ir 1.34 0.78 2.66; Ir -1.35 0.78 2.66; Ir 2.69 -1.55 -1.74; Ir -2.70 -1.55 -1.74; Ir 0.00 3.11 -1.74; Ir 2.69 -1.55 2.67; Ir -2.69 -1.55 2.67; Ir 0.00 3.11 2.67; Ir 1.36 -0.78 -3.98; Ir -1.36 -0.78 -3.98; Ir 0.00 1.57 -3.98; Ir 4.08 0.79 -1.76; Ir -4.09 0.79 -1.76; Ir 4.07 -2.35 0.46; Ir -4.08 -2.35 0.46; Ir 0.00 4.71 0.46; Ir 1.35 -3.92 2.69; Ir -1.35 -3.92 2.69; Ir 4.07 0.79 2.69; Ir 2.72 3.14 2.69; Ir -4.08 0.79 2.69; Ir 0.00 -3.13 -3.95; Ir 2.71 1.57 -3.95; Ir -2.71 1.57 -3.95; Ir 1.35 -0.78 4.89; Ir -1.36 -0.78 4.89; Ir 0.00 1.57 4.89; Ir 5.44 0.00 0.46; Ir -5.44 0.00 0.46; Ir 2.72 -3.13 -3.97; Ir 4.07 -0.78 -3.97; Ir -2.72 -3.14 -3.97; Ir -4.08 -0.78 -3.97; Ir 1.36 3.92 -3.97; Ir 0.00 -3.14 4.90; Ir 2.72 1.57 4.90; Ir -2.72 1.57 4.90; Ir 5.43 -1.56 -1.76; Ir -5.44 -1.56 -1.76; Ir 0.00 0.00 -6.20; Ir 5.43 -1.57 2.69; Ir 2.71 -3.14 4.89; Ir 4.07 -0.78 4.89; Ir -2.72 -3.13 4.89; Ir 1.36 3.92 4.89; Ir -4.08 -0.78 4.89; Ir 1.36 -2.35 -6.20; Ir 2.72 0.00 -6.20; Ir -1.36 -2.35 -6.20; Ir 1.36 2.36 -6.20; Ir -2.72 0.00 -6.20; Ir -1.36 2.36 -6.20; Ir 6.79 0.78 -1.76; Ir -6.80 0.78 -1.76; Ir 0.00 0.00 7.11; Ir 1.36 -2.35 7.12; Ir 2.72 0.00 7.12; Ir -1.36 -2.35 7.12; Ir 1.36 2.36 7.12; Ir -2.72 0.00 7.12; Ir -1.36 2.36 7.12; Ir 0.00 -4.70 -6.19; Ir 4.07 2.35 -6.19; Ir -4.07 2.35 -6.18; Ir 6.80 -0.78 -3.97; Ir 5.44 0.00 -6.20; Ir -5.44 0.00 -6.20; Ir 6.79 -0.79 4.89; Ir 0.00 -4.70 7.11; Ir 4.07 2.35 7.11; Ir -4.08 2.35 7.10; Ir 0.00 -1.57 -8.42; Ir 1.36 0.79 -8.42; Ir -1.36 0.79 -8.42; Ir 5.44 0.00 7.12; Ir -5.44 0.00 7.12; Ir 2.71 -1.57 -8.42; Ir -2.72 -1.57 -8.42; Ir 0.00 3.14 -8.42; Ir 1.36 -3.92 -8.42; Ir 4.08 0.79 -8.42; Ir -1.36 -3.92 -8.42; Ir -4.08 0.79 -8.42; Ir 0.00 -1.57 9.34; Ir -1.36 0.79 9.34; Ir 1.36 0.79 9.34; Ir 2.72 -1.57 9.34; Ir -2.72 -1.57 9.34; Ir 0.00 3.14 9.34; Ir 5.43 -1.57 -8.42; Ir -5.44 -1.57 -8.42; Ir 1.36 -3.92 9.34; Ir 4.08 0.79 9.34; Ir -1.36 -3.92 9.34; Ir -4.08 0.79 9.34; Ir 1.36 -0.78 -10.63; Ir -1.36 -0.78 -10.63; Ir 0.00 1.57 -10.63; Ir 5.44 -1.57 9.34; Ir -5.44 -1.57 9.34; Ir 0.00 -3.14 -10.63; Ir 2.72 1.57 -10.63; Ir -2.72 1.57 -10.63; Ir 2.72 -3.14 -10.63; Ir 4.08 -0.78 -10.63; Ir -2.72 -3.14 -10.63; Ir -4.08 -0.78 -10.63; Ir 1.35 -0.78 11.55; Ir -1.36 -0.78 11.55; Ir 0.00 1.57 11.55; Ir 0.00 -3.14 11.55; Ir 2.72 1.57 11.55; Ir -2.72 1.57 11.55; Ir 2.72 -3.14 11.55; Ir 4.07 -0.78 11.55; Ir -2.72 -3.14 11.55; Ir -4.08 -0.78 11.55; Ir 6.79 -0.78 -10.63; Ir -6.80 -0.78 -10.63; Ir 0.00 0.00 -12.86; Ir 1.36 -2.35 -12.86; Ir 2.72 0.00 -12.86; Ir -1.36 -2.35 -12.86; Ir 1.36 2.36 -12.86; Ir -2.72 0.00 -12.86; Ir -1.36 2.36 -12.86; Ir 6.79 -0.78 11.55; Ir -6.80 -0.78 11.55; Ir 4.07 -2.35 -12.86; Ir 0.00 -4.71 -12.86; Ir -4.08 -2.35 -12.86; Ir 5.43 0.00 -12.86; Ir -5.44 0.00 -12.86"}, "run_times": ["relaxations with the learned potential PET-MAD, which propose the guest's sites, 3 runs (108 to 144 atoms): 100 to 297 s each on 16 vCPUs (AMD EPYC, Intel Xeon).", "r²SCAN relaxation, 5 runs (108 to 109 atoms): 135 to 604 s each on 8 vCPUs (AMD EPYC).", "r²SCAN single point, with a search for lower electronic states, in the DFT code, 4 runs (108 to 144 atoms): 302 to 1,746 s each on 16 vCPUs (AMD EPYC).", "r²SCAN single point, with a search for lower electronic states, in the DFT code (108 atoms): 50 s on one H100.", "PBEsol stresses of the perfect crystal, for its lattice, in the DFT code (1 atoms): 5 s on 16 vCPUs (AMD EPYC).", "PBEsol single point, with a search for lower electronic states, in the DFT code, 7 runs (108 to 145 atoms): 22 to 60 s each on one H200.", "RPBE stresses of the perfect crystal, for its lattice, in the DFT code (1 atoms): 5 s on 16 vCPUs (AMD EPYC).", "RPBE single point, with a search for lower electronic states, in the DFT code, 6 runs (108 to 145 atoms): 25 to 53 s each on one H200.", "RPBE single point, with a search for lower electronic states, in the DFT code (108 atoms): 30 s on one H100.", "r²SCAN relaxation, 6 runs (144 to 145 atoms): 202 to 814 s each on 16 vCPUs (AMD EPYC).", "r²SCAN relaxation, 5 runs (144 to 145 atoms): 17 to 35 s each on one H200.", "r²SCAN single point, with a search for lower electronic states, in the DFT code, 3 runs (144 to 145 atoms): 105 to 115 s each on one H200."]}